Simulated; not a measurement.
{"series": "Thermal ALD on hexagonal MoSi₂(10-11) from MoI4", "what_changes": "the co-reactant", "about": "These values are gathered from the members' own records, and the series may have further members that aren't given here. A pair of members is compared in the methods that have both. The methods disagree on it if two put it in opposite orders, each by more than any stated margin, and it's otherwise too close to tell if one is within that margin. Signs are counted likewise. A percentage is null where the mean size is within the margin. Agreement between methods doesn't show that they're right.", "quantities": [{"quantity": "the lowest temperature at which the film grows, limited or not, in K", "methods_and_checks": ["Our own mean-field simulations of thermal ALD on one face of the film, every 25 °C from 50 to 650 °C, with rate constants from plane-wave DFT: rev-vdW-DF2's structures and vibrations, and each functional's single points. Doses are 10 Pa of the precursor for 2 s and 100 Pa of each co-reactant for 10 s. optB88-vdW is close kin to rev-vdW-DF2, and RPBE has no dispersion, which can give a molecule a false barrier to landing. The model has only the film's own surface and buries free carbon only where a quantity says so, so it can miss the decomposition that ends a real window. It assumes that by-products never return, so that an uphill cycle can run, that a dose of Si or B limits itself, and that just one layer of a compound film can react in a cycle, and mixes freely. It also assumes that H and a co-reactant's own species don't crowd the precursor's, though in DFT's layers they do. Many windows rest on that, so a note gives rev-vdW-DF2's value with shared crowding where it differs. Each cycle has its own list of steps, whose choice can change a carbon-bearing precursor's growth hundreds of times, and decide whether there is any. A full layer can jam, since a step's products need their whole size in it, which can give a false lack of growth. Growth can be very sensitive to those sizes: making one residue 7% smaller cut one cycle's a hundredfold, and giving fragments that differ only in H their own sizes, in place of one, moved some onsets by over 200 K, in several functionals alike. Growth counts as the film's where it's near its composition, the precursor doesn't go on depositing with its residues, and no one foreign solid stays favoured, with over one atom a nm² of its foreign elements on the face, through all the doses (in unlimited growth, the precursor's) of the last cycle, or of most of the last ones where they swing. One usually is after some dose, so a real film may be impure. Growth doesn't count as self-limited where a longer dose of the precursor, or of a co-reactant with Al or Zn, was found to raise the deposit steeply, to several layers. All four functionals put every checked deposition from a halide, a carbonyl or RuO4 too far uphill, by about half of its enthalpy's mean size, so a lack of growth, or etching, may be false even where they agree. This model missed our pass mark against published processes (70% of each outcome right, and temperatures within 50 K, better than guessing their median and 75% in order). So did an earlier version, whose cases guided its changes. It ran at its own doses, on flat faces, and is fitted to no case, but wasn't built blind to any. Growth counted, self-limited or not, at any temperature that the paper tried, unless one foreign solid stayed favoured. The figures are rev-vdW-DF2's. Its new cases are too few for a pass. Of 6 processes that grew the metal, it grew it in 3, but all of those are just old cases with one more dose. In 6 that grew an oxide or a nitride, it grew no metal, but nothing else either. For 7 precursors, its temperatures of decomposition were a mean 219 K from the published ones (42% of the absolute temperature; +162 K with its sign), or 120 K (23%; +40 K) if their carbon can become graphite, against 85 K for guessing their median. Many of the published ones are only upper bounds, and one is disputed. On the old cases, which are no test of the changes, it grew the metal in 19 of the 24 that did (RPBE in 4, and rev-vdW-DF2 in 2 if every adsorbate crowds every other), and wrongly in 3 of the 11 that didn't. It was off by 78 K (16%; +58 K) in 18 lowest reported temperatures of growth, against 47 K for guessing, and by 267 K (50%; +255 K) in 8 of decomposition, or 126 K (24%; +37 K) with graphite, against 86 K. Temperatures outside 50 to 650 °C count as those ends, and without graphite 9 of the 15 precursors didn't decompose below 650 °C. Most of the processes that grew the metal burn the ligands of Ru, Rh or Ir, and none confirms the model's growth from a chloride, or of a silicide or an aluminide. The model also missed our pass mark on published processes for Co, Cu, Ni, Pt, W and four nitrides, with no silicide or aluminide among them. They were listed beforehand, but the model was then changed after runs on closely related cycles, and a few weren't calculated. In rev-vdW-DF2 it grew the metal in 13 of 15 that did (7 if every adsorbate crowds every other, and 4 in RPBE), though two of those were only a Cu precursor's own decomposition. The count stayed at 13 until more of nitrogen's steps were added, which made it 14, but that came after these results had been seen, so the gain is no test. It grew the metal in just 2 of 12 more that had been set aside as poorer tests. It grew a conducting nitride in 2 of 10 that did, and only from 450 °C. Of 28 that gave an oxide, another nitride or nothing, it wrongly grew the conductor in 11 (4 with that crowding), and nothing in 14. With O₂ or O₃ as the only co-reactant, all 12 processes of Co, Cu, Ni and W really gave oxides, but it gave the metal in 7. It was off by a mean 122 K (23% of the absolute temperature; +89 K with its sign) in 11 lowest reported temperatures of growth, most of all on the nitrides, against 79 K for guessing their median. In 11 temperatures of decomposition, many only bounds and none on Cu or Ni, it was off by 264 K (51%; +264 K), or 135 K (26%; +84 K) with graphite, against 66 K. Those figures count as 650 °C the 2 that didn't grow below that, and the 7 that didn't decompose (1 with graphite)."], "members": [{"member": "Si2Cl6 and then H2", "note": "None up to 923 K in rev-vdW-DF2, r²SCAN+rVV10, optB88-vdW and RPBE. Any metal from the precursor by itself grows at this compound face's rates, though it would soon cover the face, so such growth may be false. MoI3 leaves as fast as its vapour pressure in the model allows at 425 °C in r²SCAN+rVV10. That rate is an upper bound, and the pressure can be several powers of ten off, so any etching, onset or end of growth there is unsure. In rev-vdW-DF2 MoI4's dose is over 10,000 times its vapour pressure at 50 to 75 °C, so it would probably just condense there. The model doesn't let it, so any growth there may be false. Near or below the simulated amounts of I*, DFT's layers rebuild the face or react, so their saturation is unsure, and a real face may go on reacting."}, {"member": "Si2H6", "note": "None up to 923 K in RPBE. With shared crowding, none. How much of it would form wasn't calculated. At 175 °C rev-vdW-DF2 favours solid MoI2 after MoI4, by 0.13 eV an atom. The model keeps such atoms on top, for another dose to remove, so a real film may be less pure, or that solid. Any metal from the precursor by itself grows at this compound face's rates, though it would soon cover the face, so such growth may be false. MoI3 leaves as fast as its vapour pressure in the model allows at 425 °C in r²SCAN+rVV10. That rate is an upper bound, and the pressure can be several powers of ten off, so any etching, onset or end of growth there is unsure. In rev-vdW-DF2 MoI4's dose is over 10,000 times its vapour pressure at 50 to 75 °C, so it would probably just condense there. The model doesn't let it, so any growth there may be false. At 150 °C in optB88-vdW the cycles don't settle, but swing, and their mean is given. Such swings need the model's uniform layer, and may not be real. Whether the film grows up to 400 °C in rev-vdW-DF2 is reversed if a metal atom can join or leave the film with one halogen, as at a kink. In rev-vdW-DF2 at 175 to 250 °C a dose converts or removes nearly all of the main solid in the one layer within reach, so with a deeper reach it might go on. Near or below the simulated amounts of I*, DFT's layers rebuild the face or react, so their saturation is unsure, and a real face may go on reacting.", "optB88-vdW": 423.0}, {"member": "Si3H8", "note": "None up to 923 K in RPBE. With shared crowding, none. At 175 °C rev-vdW-DF2 favours solid MoI2 after MoI4, by 0.13 eV an atom. The model keeps such atoms on top, for another dose to remove, so a real film may be less pure, or that solid. Any metal from the precursor by itself grows at this compound face's rates, though it would soon cover the face, so such growth may be false. MoI3 leaves as fast as its vapour pressure in the model allows at 425 °C in r²SCAN+rVV10. That rate is an upper bound, and the pressure can be several powers of ten off, so any etching, onset or end of growth there is unsure. In rev-vdW-DF2 MoI4's dose is over 10,000 times its vapour pressure at 50 to 75 °C, so it would probably just condense there. The model doesn't let it, so any growth there may be false. At 150 °C in optB88-vdW the cycles don't settle, but swing, and their mean is given. Such swings need the model's uniform layer, and may not be real. Whether the film grows up to 400 °C in rev-vdW-DF2 is reversed if a metal atom can join or leave the film with one halogen, as at a kink. In rev-vdW-DF2 at 175 to 250 °C a dose converts or removes nearly all of the main solid in the one layer within reach, so with a deeper reach it might go on. Near or below the simulated amounts of I*, DFT's layers rebuild the face or react, so their saturation is unsure, and a real face may go on reacting.", "optB88-vdW": 398.0}, {"member": "SiCl4 and then H2", "note": "None up to 923 K in rev-vdW-DF2, r²SCAN+rVV10, optB88-vdW and RPBE. Any metal from the precursor by itself grows at this compound face's rates, though it would soon cover the face, so such growth may be false. MoI3 leaves as fast as its vapour pressure in the model allows at 425 °C in r²SCAN+rVV10. That rate is an upper bound, and the pressure can be several powers of ten off, so any etching, onset or end of growth there is unsure. In rev-vdW-DF2 MoI4's dose is over 10,000 times its vapour pressure at 50 to 75 °C, so it would probably just condense there. The model doesn't let it, so any growth there may be false. Near or below the simulated amounts of I*, DFT's layers rebuild the face or react, so their saturation is unsure, and a real face may go on reacting."}, {"member": "SiH2I2", "note": "None up to 923 K in rev-vdW-DF2, r²SCAN+rVV10, optB88-vdW and RPBE. Any metal from the precursor by itself grows at this compound face's rates, though it would soon cover the face, so such growth may be false. MoI3 leaves as fast as its vapour pressure in the model allows at 425 °C in r²SCAN+rVV10. That rate is an upper bound, and the pressure can be several powers of ten off, so any etching, onset or end of growth there is unsure. In rev-vdW-DF2 MoI4's dose is over 10,000 times its vapour pressure at 50 to 75 °C, so it would probably just condense there. The model doesn't let it, so any growth there may be false. In rev-vdW-DF2 at 150 to 225 °C a dose converts or removes nearly all of the main solid in the one layer within reach, so with a deeper reach it might go on. Near or below the simulated amounts of I*, DFT's layers rebuild the face or react, so their saturation is unsure, and a real face may go on reacting."}, {"member": "SiH3CH3", "note": "None up to 923 K in rev-vdW-DF2, r²SCAN+rVV10, optB88-vdW and RPBE. Any metal from the precursor by itself grows at this compound face's rates, though it would soon cover the face, so such growth may be false. MoI3 leaves as fast as its vapour pressure in the model allows at 425 °C in r²SCAN+rVV10. That rate is an upper bound, and the pressure can be several powers of ten off, so any etching, onset or end of growth there is unsure. In rev-vdW-DF2 MoI4's dose is over 10,000 times its vapour pressure at 50 to 75 °C, so it would probably just condense there. The model doesn't let it, so any growth there may be false. Near or below the simulated amounts of I*, DFT's layers rebuild the face or react, so their saturation is unsure, and a real face may go on reacting."}, {"member": "SiH3Cl", "note": "None up to 923 K in rev-vdW-DF2, r²SCAN+rVV10, optB88-vdW and RPBE. Any metal from the precursor by itself grows at this compound face's rates, though it would soon cover the face, so such growth may be false. MoI3 leaves as fast as its vapour pressure in the model allows at 425 °C in r²SCAN+rVV10. That rate is an upper bound, and the pressure can be several powers of ten off, so any etching, onset or end of growth there is unsure. In rev-vdW-DF2 MoI4's dose is over 10,000 times its vapour pressure at 50 to 75 °C, so it would probably just condense there. The model doesn't let it, so any growth there may be false. Near or below the simulated amounts of Cl* and I*, DFT's layers rebuild the face or react, so their saturation is unsure, and a real face may go on reacting."}, {"member": "SiH3N(CH3)2", "note": "None up to 923 K in rev-vdW-DF2, r²SCAN+rVV10, optB88-vdW and RPBE. The cycles already deposit from 548 K in r²SCAN+rVV10 (solid C), and only the favouring of that solid keeps this from counting. How much of it would form wasn't calculated. Any metal from the precursor by itself grows at this compound face's rates, though it would soon cover the face, so such growth may be false. MoI3 leaves as fast as its vapour pressure in the model allows at 425 °C in r²SCAN+rVV10. That rate is an upper bound, and the pressure can be several powers of ten off, so any etching, onset or end of growth there is unsure. In rev-vdW-DF2 MoI4's dose is over 10,000 times its vapour pressure at 50 to 75 °C, so it would probably just condense there. The model doesn't let it, so any growth there may be false. In rev-vdW-DF2 at 175 to 200 °C a dose converts or removes nearly all of the main solid in the one layer within reach, so with a deeper reach it might go on. Near or below the simulated amounts of I* and N*, DFT's layers rebuild the face or react, so their saturation is unsure, and a real face may go on reacting."}, {"member": "SiH4", "note": "None up to 923 K in RPBE. With shared crowding, none. At 175 °C rev-vdW-DF2 favours solid MoI2 after MoI4, by 0.13 eV an atom. The model keeps such atoms on top, for another dose to remove, so a real film may be less pure, or that solid. Any metal from the precursor by itself grows at this compound face's rates, though it would soon cover the face, so such growth may be false. MoI3 leaves as fast as its vapour pressure in the model allows at 425 °C in r²SCAN+rVV10. That rate is an upper bound, and the pressure can be several powers of ten off, so any etching, onset or end of growth there is unsure. In rev-vdW-DF2 MoI4's dose is over 10,000 times its vapour pressure at 50 to 75 °C, so it would probably just condense there. The model doesn't let it, so any growth there may be false. Whether the film grows up to 400 °C in rev-vdW-DF2 is reversed if a metal atom can join or leave the film with one halogen, as at a kink. In rev-vdW-DF2 at 150 to 250 °C a dose converts or removes nearly all of the main solid in the one layer within reach, so with a deeper reach it might go on. Near or below the simulated amounts of I*, DFT's layers rebuild the face or react, so their saturation is unsure, and a real face may go on reacting."}, {"member": "SiH4 and then H2", "note": "None up to 923 K in RPBE. With shared crowding, none. At 175 °C rev-vdW-DF2 favours solid MoI2 after MoI4, by 0.13 eV an atom. The model keeps such atoms on top, for another dose to remove, so a real film may be less pure, or that solid. Any metal from the precursor by itself grows at this compound face's rates, though it would soon cover the face, so such growth may be false. MoI3 leaves as fast as its vapour pressure in the model allows at 425 °C in r²SCAN+rVV10. That rate is an upper bound, and the pressure can be several powers of ten off, so any etching, onset or end of growth there is unsure. In rev-vdW-DF2 MoI4's dose is over 10,000 times its vapour pressure at 50 to 75 °C, so it would probably just condense there. The model doesn't let it, so any growth there may be false. Whether the film grows up to 400 °C in rev-vdW-DF2 is reversed if a metal atom can join or leave the film with one halogen, as at a kink. In rev-vdW-DF2 at 150 to 250 °C a dose converts or removes nearly all of the main solid in the one layer within reach, so with a deeper reach it might go on. Near or below the simulated amounts of I*, DFT's layers rebuild the face or react, so their saturation is unsure, and a real face may go on reacting."}, {"member": "SiHCl3 and then H2", "note": "None up to 923 K in rev-vdW-DF2, r²SCAN+rVV10, optB88-vdW and RPBE. Any metal from the precursor by itself grows at this compound face's rates, though it would soon cover the face, so such growth may be false. MoI3 leaves as fast as its vapour pressure in the model allows at 425 °C in r²SCAN+rVV10. That rate is an upper bound, and the pressure can be several powers of ten off, so any etching, onset or end of growth there is unsure. In rev-vdW-DF2 MoI4's dose is over 10,000 times its vapour pressure at 50 to 75 °C, so it would probably just condense there. The model doesn't let it, so any growth there may be false. Near or below the simulated amounts of Cl* and I*, DFT's layers rebuild the face or react, so their saturation is unsure, and a real face may go on reacting."}]}, {"quantity": "the width of the film's window of self-limited growth up to 400 °C, in K (25 for each temperature in it)", "methods_and_checks": ["Our own mean-field simulations of thermal ALD on one face of the film, every 25 °C from 50 to 650 °C, with rate constants from plane-wave DFT: rev-vdW-DF2's structures and vibrations, and each functional's single points. Doses are 10 Pa of the precursor for 2 s and 100 Pa of each co-reactant for 10 s. optB88-vdW is close kin to rev-vdW-DF2, and RPBE has no dispersion, which can give a molecule a false barrier to landing. The model has only the film's own surface and buries free carbon only where a quantity says so, so it can miss the decomposition that ends a real window. It assumes that by-products never return, so that an uphill cycle can run, that a dose of Si or B limits itself, and that just one layer of a compound film can react in a cycle, and mixes freely. It also assumes that H and a co-reactant's own species don't crowd the precursor's, though in DFT's layers they do. Many windows rest on that, so a note gives rev-vdW-DF2's value with shared crowding where it differs. Each cycle has its own list of steps, whose choice can change a carbon-bearing precursor's growth hundreds of times, and decide whether there is any. A full layer can jam, since a step's products need their whole size in it, which can give a false lack of growth. Growth can be very sensitive to those sizes: making one residue 7% smaller cut one cycle's a hundredfold, and giving fragments that differ only in H their own sizes, in place of one, moved some onsets by over 200 K, in several functionals alike. Growth counts as the film's where it's near its composition, the precursor doesn't go on depositing with its residues, and no one foreign solid stays favoured, with over one atom a nm² of its foreign elements on the face, through all the doses (in unlimited growth, the precursor's) of the last cycle, or of most of the last ones where they swing. One usually is after some dose, so a real film may be impure. Growth doesn't count as self-limited where a longer dose of the precursor, or of a co-reactant with Al or Zn, was found to raise the deposit steeply, to several layers. All four functionals put every checked deposition from a halide, a carbonyl or RuO4 too far uphill, by about half of its enthalpy's mean size, so a lack of growth, or etching, may be false even where they agree. This model missed our pass mark against published processes (70% of each outcome right, and temperatures within 50 K, better than guessing their median and 75% in order). So did an earlier version, whose cases guided its changes. It ran at its own doses, on flat faces, and is fitted to no case, but wasn't built blind to any. Growth counted, self-limited or not, at any temperature that the paper tried, unless one foreign solid stayed favoured. The figures are rev-vdW-DF2's. Its new cases are too few for a pass. Of 6 processes that grew the metal, it grew it in 3, but all of those are just old cases with one more dose. In 6 that grew an oxide or a nitride, it grew no metal, but nothing else either. For 7 precursors, its temperatures of decomposition were a mean 219 K from the published ones (42% of the absolute temperature; +162 K with its sign), or 120 K (23%; +40 K) if their carbon can become graphite, against 85 K for guessing their median. Many of the published ones are only upper bounds, and one is disputed. On the old cases, which are no test of the changes, it grew the metal in 19 of the 24 that did (RPBE in 4, and rev-vdW-DF2 in 2 if every adsorbate crowds every other), and wrongly in 3 of the 11 that didn't. It was off by 78 K (16%; +58 K) in 18 lowest reported temperatures of growth, against 47 K for guessing, and by 267 K (50%; +255 K) in 8 of decomposition, or 126 K (24%; +37 K) with graphite, against 86 K. Temperatures outside 50 to 650 °C count as those ends, and without graphite 9 of the 15 precursors didn't decompose below 650 °C. Most of the processes that grew the metal burn the ligands of Ru, Rh or Ir, and none confirms the model's growth from a chloride, or of a silicide or an aluminide. The model also missed our pass mark on published processes for Co, Cu, Ni, Pt, W and four nitrides, with no silicide or aluminide among them. They were listed beforehand, but the model was then changed after runs on closely related cycles, and a few weren't calculated. In rev-vdW-DF2 it grew the metal in 13 of 15 that did (7 if every adsorbate crowds every other, and 4 in RPBE), though two of those were only a Cu precursor's own decomposition. The count stayed at 13 until more of nitrogen's steps were added, which made it 14, but that came after these results had been seen, so the gain is no test. It grew the metal in just 2 of 12 more that had been set aside as poorer tests. It grew a conducting nitride in 2 of 10 that did, and only from 450 °C. Of 28 that gave an oxide, another nitride or nothing, it wrongly grew the conductor in 11 (4 with that crowding), and nothing in 14. With O₂ or O₃ as the only co-reactant, all 12 processes of Co, Cu, Ni and W really gave oxides, but it gave the metal in 7. It was off by a mean 122 K (23% of the absolute temperature; +89 K with its sign) in 11 lowest reported temperatures of growth, most of all on the nitrides, against 79 K for guessing their median. In 11 temperatures of decomposition, many only bounds and none on Cu or Ni, it was off by 264 K (51%; +264 K), or 135 K (26%; +84 K) with graphite, against 66 K. Those figures count as 650 °C the 2 that didn't grow below that, and the 7 that didn't decompose (1 with graphite)."], "members": [{"member": "Si2Cl6 and then H2", "note": "Any metal from the precursor by itself grows at this compound face's rates, though it would soon cover the face, so such growth may be false. MoI3 leaves as fast as its vapour pressure in the model allows at 425 °C in r²SCAN+rVV10. That rate is an upper bound, and the pressure can be several powers of ten off, so any etching, onset or end of growth there is unsure. In rev-vdW-DF2 MoI4's dose is over 10,000 times its vapour pressure at 50 to 75 °C, so it would probably just condense there. The model doesn't let it, so any growth there may be false. Near or below the simulated amounts of I*, DFT's layers rebuild the face or react, so their saturation is unsure, and a real face may go on reacting.", "rev-vdW-DF2": 0.0, "r²SCAN+rVV10": 0.0, "optB88-vdW": 0.0, "RPBE": 0.0}, {"member": "Si2H6", "note": "With shared crowding, 0 K. At 175 °C rev-vdW-DF2 favours solid MoI2 after MoI4, by 0.13 eV an atom. The model keeps such atoms on top, for another dose to remove, so a real film may be less pure, or that solid. Any metal from the precursor by itself grows at this compound face's rates, though it would soon cover the face, so such growth may be false. MoI3 leaves as fast as its vapour pressure in the model allows at 425 °C in r²SCAN+rVV10. That rate is an upper bound, and the pressure can be several powers of ten off, so any etching, onset or end of growth there is unsure. In rev-vdW-DF2 MoI4's dose is over 10,000 times its vapour pressure at 50 to 75 °C, so it would probably just condense there. The model doesn't let it, so any growth there may be false. At 150 °C in optB88-vdW the cycles don't settle, but swing, and their mean is given. Such swings need the model's uniform layer, and may not be real. Whether the film grows up to 400 °C in rev-vdW-DF2 is reversed if a metal atom can join or leave the film with one halogen, as at a kink. In rev-vdW-DF2 at 175 to 250 °C a dose converts or removes nearly all of the main solid in the one layer within reach, so with a deeper reach it might go on. Near or below the simulated amounts of I*, DFT's layers rebuild the face or react, so their saturation is unsure, and a real face may go on reacting.", "r²SCAN+rVV10": 0.0, "optB88-vdW": 50.0, "RPBE": 0.0}, {"member": "Si3H8", "note": "With shared crowding, 0 K. At 175 °C rev-vdW-DF2 favours solid MoI2 after MoI4, by 0.13 eV an atom. The model keeps such atoms on top, for another dose to remove, so a real film may be less pure, or that solid. Any metal from the precursor by itself grows at this compound face's rates, though it would soon cover the face, so such growth may be false. MoI3 leaves as fast as its vapour pressure in the model allows at 425 °C in r²SCAN+rVV10. That rate is an upper bound, and the pressure can be several powers of ten off, so any etching, onset or end of growth there is unsure. In rev-vdW-DF2 MoI4's dose is over 10,000 times its vapour pressure at 50 to 75 °C, so it would probably just condense there. The model doesn't let it, so any growth there may be false. At 150 °C in optB88-vdW the cycles don't settle, but swing, and their mean is given. Such swings need the model's uniform layer, and may not be real. Whether the film grows up to 400 °C in rev-vdW-DF2 is reversed if a metal atom can join or leave the film with one halogen, as at a kink. In rev-vdW-DF2 at 175 to 250 °C a dose converts or removes nearly all of the main solid in the one layer within reach, so with a deeper reach it might go on. Near or below the simulated amounts of I*, DFT's layers rebuild the face or react, so their saturation is unsure, and a real face may go on reacting.", "r²SCAN+rVV10": 0.0, "RPBE": 0.0}, {"member": "SiCl4 and then H2", "note": "Any metal from the precursor by itself grows at this compound face's rates, though it would soon cover the face, so such growth may be false. MoI3 leaves as fast as its vapour pressure in the model allows at 425 °C in r²SCAN+rVV10. That rate is an upper bound, and the pressure can be several powers of ten off, so any etching, onset or end of growth there is unsure. In rev-vdW-DF2 MoI4's dose is over 10,000 times its vapour pressure at 50 to 75 °C, so it would probably just condense there. The model doesn't let it, so any growth there may be false. Near or below the simulated amounts of I*, DFT's layers rebuild the face or react, so their saturation is unsure, and a real face may go on reacting.", "rev-vdW-DF2": 0.0, "r²SCAN+rVV10": 0.0, "optB88-vdW": 0.0, "RPBE": 0.0}, {"member": "SiH2I2", "note": "Any metal from the precursor by itself grows at this compound face's rates, though it would soon cover the face, so such growth may be false. MoI3 leaves as fast as its vapour pressure in the model allows at 425 °C in r²SCAN+rVV10. That rate is an upper bound, and the pressure can be several powers of ten off, so any etching, onset or end of growth there is unsure. In rev-vdW-DF2 MoI4's dose is over 10,000 times its vapour pressure at 50 to 75 °C, so it would probably just condense there. The model doesn't let it, so any growth there may be false. In rev-vdW-DF2 at 150 to 225 °C a dose converts or removes nearly all of the main solid in the one layer within reach, so with a deeper reach it might go on. Near or below the simulated amounts of I*, DFT's layers rebuild the face or react, so their saturation is unsure, and a real face may go on reacting.", "rev-vdW-DF2": 0.0, "r²SCAN+rVV10": 0.0, "optB88-vdW": 0.0, "RPBE": 0.0}, {"member": "SiH3CH3", "note": "Any metal from the precursor by itself grows at this compound face's rates, though it would soon cover the face, so such growth may be false. MoI3 leaves as fast as its vapour pressure in the model allows at 425 °C in r²SCAN+rVV10. That rate is an upper bound, and the pressure can be several powers of ten off, so any etching, onset or end of growth there is unsure. In rev-vdW-DF2 MoI4's dose is over 10,000 times its vapour pressure at 50 to 75 °C, so it would probably just condense there. The model doesn't let it, so any growth there may be false. Near or below the simulated amounts of I*, DFT's layers rebuild the face or react, so their saturation is unsure, and a real face may go on reacting.", "rev-vdW-DF2": 0.0, "r²SCAN+rVV10": 0.0, "optB88-vdW": 0.0, "RPBE": 0.0}, {"member": "SiH3Cl", "note": "Any metal from the precursor by itself grows at this compound face's rates, though it would soon cover the face, so such growth may be false. MoI3 leaves as fast as its vapour pressure in the model allows at 425 °C in r²SCAN+rVV10. That rate is an upper bound, and the pressure can be several powers of ten off, so any etching, onset or end of growth there is unsure. In rev-vdW-DF2 MoI4's dose is over 10,000 times its vapour pressure at 50 to 75 °C, so it would probably just condense there. The model doesn't let it, so any growth there may be false. Near or below the simulated amounts of Cl* and I*, DFT's layers rebuild the face or react, so their saturation is unsure, and a real face may go on reacting.", "rev-vdW-DF2": 0.0, "r²SCAN+rVV10": 0.0, "optB88-vdW": 0.0, "RPBE": 0.0}, {"member": "SiH3N(CH3)2", "note": "Any metal from the precursor by itself grows at this compound face's rates, though it would soon cover the face, so such growth may be false. MoI3 leaves as fast as its vapour pressure in the model allows at 425 °C in r²SCAN+rVV10. That rate is an upper bound, and the pressure can be several powers of ten off, so any etching, onset or end of growth there is unsure. In rev-vdW-DF2 MoI4's dose is over 10,000 times its vapour pressure at 50 to 75 °C, so it would probably just condense there. The model doesn't let it, so any growth there may be false. In rev-vdW-DF2 at 175 to 200 °C a dose converts or removes nearly all of the main solid in the one layer within reach, so with a deeper reach it might go on. Near or below the simulated amounts of I* and N*, DFT's layers rebuild the face or react, so their saturation is unsure, and a real face may go on reacting.", "rev-vdW-DF2": 0.0, "r²SCAN+rVV10": 0.0, "optB88-vdW": 0.0, "RPBE": 0.0}, {"member": "SiH4", "note": "With shared crowding, 0 K. At 175 °C rev-vdW-DF2 favours solid MoI2 after MoI4, by 0.13 eV an atom. The model keeps such atoms on top, for another dose to remove, so a real film may be less pure, or that solid. Any metal from the precursor by itself grows at this compound face's rates, though it would soon cover the face, so such growth may be false. MoI3 leaves as fast as its vapour pressure in the model allows at 425 °C in r²SCAN+rVV10. That rate is an upper bound, and the pressure can be several powers of ten off, so any etching, onset or end of growth there is unsure. In rev-vdW-DF2 MoI4's dose is over 10,000 times its vapour pressure at 50 to 75 °C, so it would probably just condense there. The model doesn't let it, so any growth there may be false. Whether the film grows up to 400 °C in rev-vdW-DF2 is reversed if a metal atom can join or leave the film with one halogen, as at a kink. In rev-vdW-DF2 at 150 to 250 °C a dose converts or removes nearly all of the main solid in the one layer within reach, so with a deeper reach it might go on. Near or below the simulated amounts of I*, DFT's layers rebuild the face or react, so their saturation is unsure, and a real face may go on reacting.", "r²SCAN+rVV10": 0.0, "RPBE": 0.0}, {"member": "SiH4 and then H2", "note": "With shared crowding, 0 K. At 175 °C rev-vdW-DF2 favours solid MoI2 after MoI4, by 0.13 eV an atom. The model keeps such atoms on top, for another dose to remove, so a real film may be less pure, or that solid. Any metal from the precursor by itself grows at this compound face's rates, though it would soon cover the face, so such growth may be false. MoI3 leaves as fast as its vapour pressure in the model allows at 425 °C in r²SCAN+rVV10. That rate is an upper bound, and the pressure can be several powers of ten off, so any etching, onset or end of growth there is unsure. In rev-vdW-DF2 MoI4's dose is over 10,000 times its vapour pressure at 50 to 75 °C, so it would probably just condense there. The model doesn't let it, so any growth there may be false. Whether the film grows up to 400 °C in rev-vdW-DF2 is reversed if a metal atom can join or leave the film with one halogen, as at a kink. In rev-vdW-DF2 at 150 to 250 °C a dose converts or removes nearly all of the main solid in the one layer within reach, so with a deeper reach it might go on. Near or below the simulated amounts of I*, DFT's layers rebuild the face or react, so their saturation is unsure, and a real face may go on reacting.", "r²SCAN+rVV10": 0.0, "RPBE": 0.0}, {"member": "SiHCl3 and then H2", "note": "Any metal from the precursor by itself grows at this compound face's rates, though it would soon cover the face, so such growth may be false. MoI3 leaves as fast as its vapour pressure in the model allows at 425 °C in r²SCAN+rVV10. That rate is an upper bound, and the pressure can be several powers of ten off, so any etching, onset or end of growth there is unsure. In rev-vdW-DF2 MoI4's dose is over 10,000 times its vapour pressure at 50 to 75 °C, so it would probably just condense there. The model doesn't let it, so any growth there may be false. Near or below the simulated amounts of Cl* and I*, DFT's layers rebuild the face or react, so their saturation is unsure, and a real face may go on reacting.", "rev-vdW-DF2": 0.0, "r²SCAN+rVV10": 0.0, "optB88-vdW": 0.0, "RPBE": 0.0}]}]}